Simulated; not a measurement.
{"material": "amorphous Si₆₇Y₁₂Al₁₁La₁₀ oxynitride with 11% N", "family": "silicate, aluminate and oxynitride glasses", "design": {"Al": 11, "Mg": 0, "Sr": 0, "La": 10, "Y": 12, "Sc": 0, "Ta": 0, "Ti": 0, "nitrogen": 11}, "nominal_atomic_percent": {"Si": 24.46, "Y": 4.38, "Al": 4.02, "La": 3.65, "O": 56.51, "N": 6.98}, "method": "One small cell of this glass, which a learned potential quenched from the melt. r²SCAN in the DFT code relaxed the atoms without spin, in a cell whose volume the potential had set, and HSE06 was run on the result. A gap lies between a cell's highest filled and lowest empty levels at Γ, so tail and defect states count. The formation energy is from the elements' crystals and O₂ and N₂ molecules, with no correction. The quench is many orders of magnitude faster than any real melt's, and the glass has no hydrogen or pores, so a deposited film may be denser or lighter. This composition may crystallise, unmix or lose nitrogen when it is really melted.", "check_against_measurements": "None of these values has been checked against measurements.", "atoms_in_the_cell": {"Al": 3, "La": 3, "N": 6, "O": 46, "Si": 20, "Y": 4}, "shows_crystalline_order": false, "formation_energy_ev_per_atom": -2.876, "r2scan_gap_ev": 3.324, "hse06_gap_ev": 4.311, "relaxation": {"converged": true, "steps": 11, "energy_change_ev": -0.139, "largest_force_left_ev_per_angstrom": 0.035}, "structure_from_the_learned_potential": {"cubic_cell_side_angstrom": 10.459, "positions_angstrom": {"Al": [[1.582, 10.003, 5.205], [8.19, 0.49, 9.262], [5.056, 9.386, 1.044]], "La": [[7.383, 5.376, 6.712], [6.634, 1.091, 3.219], [2.416, 0.274, 1.378]], "N": [[0.38, 3.325, 3.739], [1.024, 0.03, 6.941], [4.727, 6.061, 2.547], [8.525, 7.084, 0.932], [1.305, 4.803, 9.198], [3.857, 0.535, 7.614]], "O": [[2.896, 7.218, 4.058], [9.269, 1.112, 0.102], [3.831, 8.558, 2.039], [8.018, 9.93, 1.758], [2.955, 6.382, 0.413], [2.168, 6.758, 6.64], [7.775, 9.052, 4.251], [1.03, 0.642, 3.985], [9.27, 1.383, 8.124], [0.119, 9.832, 1.765], [4.678, 1.737, 5.194], [3.311, 4.06, 5.391], [1.311, 2.431, 1.305], [2.932, 2.369, 3.315], [1.797, 2.533, 7.694], [4.991, 0.33, 2.094], [9.022, 4.239, 0.652], [4.635, 2.251, 9.529], [4.746, 4.584, 8.263], [6.213, 8.325, 0.432], [7.188, 2.271, 1.387], [8.957, 9.563, 6.963], [9.243, 7.071, 7.282], [3.293, 9.932, 5.191], [0.499, 6.033, 1.022], [5.264, 3.521, 3.551], [0.803, 5.753, 4.702], [6.46, 5.561, 4.675], [4.391, 4.237, 0.555], [6.5, 0.575, 8.841], [6.942, 7.915, 6.507], [9.223, 1.392, 2.885], [6.983, 4.765, 2.083], [2.427, 4.672, 2.315], [9.515, 1.376, 5.483], [4.265, 10.162, 10.129], [5.344, 8.079, 4.267], [5.879, 10.138, 5.775], [9.412, 5.702, 2.989], [9.013, 4.528, 5.415], [7.279, 7.088, 8.771], [6.727, 3.99, 9.889], [8.316, 9.089, 9.279], [1.186, 7.638, 9.502], [1.753, 0.811, 9.529], [0.826, 8.383, 5.058]], "Si": [[5.109, 3.799, 9.621], [7.434, 3.752, 0.902], [7.558, 7.8, 10.239], [10.057, 4.793, 4.246], [6.5, 8.745, 5.161], [9.318, 0.397, 1.548], [1.469, 6.179, 10.153], [1.721, 3.274, 2.636], [1.729, 6.978, 5.091], [10.296, 1.729, 4.083], [5.899, 5.038, 3.273], [4.382, 0.325, 5.992], [4.897, 0.725, 9.023], [2.159, 0.962, 7.949], [3.628, 5.355, 1.436], [9.417, 5.721, 1.305], [8.125, 8.203, 7.691], [9.806, 0.528, 6.86], [3.97, 3.0, 4.425], [4.224, 7.537, 3.229]], "Y": [[2.697, 4.59, 7.422], [0.648, 8.101, 7.586], [9.154, 8.282, 2.766], [0.49, 2.765, 9.677]]}}, "structure_relaxed_by_dft": {"cubic_cell_side_angstrom": 10.459, "positions_angstrom": {"Al": [[1.584, 10.009, 5.2], [8.18, 0.488, 9.249], [5.113, 9.397, 1.072]], "La": [[7.402, 5.382, 6.679], [6.668, 1.131, 3.286], [2.377, 0.209, 1.302]], "N": [[0.402, 3.304, 3.733], [1.022, 0.059, 6.932], [4.712, 6.048, 2.582], [8.508, 7.079, 0.929], [1.35, 4.823, 9.231], [3.853, 0.561, 7.635]], "O": [[2.832, 7.233, 4.012], [9.27, 1.106, 0.076], [3.859, 8.569, 2.048], [8.004, 9.919, 1.728], [2.942, 6.413, 0.444], [2.139, 6.782, 6.624], [7.71, 9.074, 4.235], [1.048, 0.631, 3.957], [9.213, 1.385, 8.076], [0.097, 9.812, 1.73], [4.692, 1.766, 5.235], [3.359, 4.1, 5.383], [1.352, 2.395, 1.314], [2.981, 2.368, 3.333], [1.803, 2.556, 7.704], [5.094, 0.298, 2.165], [9.006, 4.231, 0.642], [4.604, 2.257, 9.574], [4.739, 4.564, 8.269], [6.197, 8.31, 0.372], [7.185, 2.25, 1.378], [8.999, 9.53, 6.936], [9.267, 7.06, 7.272], [3.29, 9.974, 5.204], [0.479, 6.019, 1.047], [5.323, 3.52, 3.583], [0.755, 5.772, 4.709], [6.537, 5.6, 4.629], [4.42, 4.271, 0.567], [6.481, 0.589, 8.87], [6.93, 7.937, 6.532], [9.254, 1.375, 2.849], [6.971, 4.765, 2.054], [2.428, 4.653, 2.3], [9.503, 1.35, 5.446], [4.267, 10.183, 10.178], [5.293, 8.06, 4.329], [5.867, 10.148, 5.794], [9.371, 5.651, 2.983], [9.013, 4.455, 5.397], [7.315, 7.033, 8.767], [6.722, 3.956, 9.878], [8.305, 9.076, 9.235], [1.152, 7.645, 9.532], [1.743, 0.798, 9.516], [0.815, 8.405, 5.057]], "Si": [[5.099, 3.8, 9.632], [7.423, 3.723, 0.892], [7.55, 7.778, 10.218], [10.056, 4.763, 4.228], [6.468, 8.751, 5.183], [9.305, 0.384, 1.514], [1.459, 6.196, 10.19], [1.766, 3.241, 2.644], [1.694, 6.999, 5.079], [10.307, 1.702, 4.055], [5.92, 5.042, 3.263], [4.386, 0.351, 6.012], [4.881, 0.746, 9.059], [2.151, 0.986, 7.942], [3.625, 5.364, 1.44], [9.392, 5.71, 1.306], [8.142, 8.179, 7.695], [9.787, 0.516, 6.842], [4.005, 3.024, 4.444], [4.207, 7.535, 3.245]], "Y": [[2.703, 4.621, 7.423], [0.662, 8.131, 7.611], [9.107, 8.296, 2.758], [0.525, 2.836, 9.681]]}}, "run_times": ["a learned potential's quench at 7 K/ps in LAMMPS, 4 melts to a run, 4 runs (400 atoms): 3,786 to 3,868 s each on 4 vCPUs (AMD EPYC).", "a learned potential's quench of 6 small cells in LAMMPS (82 atoms): 195 s on 4 vCPUs (AMD EPYC).", "r²SCAN relaxation, 6 runs (77 to 82 atoms): 39 to 63 s each on 16 vCPUs (Intel Xeon).", "r²SCAN single point, 6 runs (77 to 82 atoms): 9 to 17 s each on 16 vCPUs (Intel Xeon).", "HSE06 single point, 6 runs (77 to 82 atoms): 22 to 28 s each on 16 vCPUs (Intel Xeon)."]}